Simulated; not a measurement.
{"formula": "RuNb4S8", "space_group": "P6_3/mmc", "property": "Bader charges", "method": {"name": "r²SCAN, with Bader's analysis of the density", "program": "our DFT code", "known_error": "In our tests on over 100 crystals, our DFT code's and VASP's mean charges of an element differed by 0.01 e in the median, and by about 0.3 e at most, in perchlorates, where our DFT code's match a calculation with all the electrons."}, "notes": ["Sites are numbered by element in the order of the structure's list, and are given only where an element's atoms differ by 0.05 e or more.", "A Bader charge is not an oxidation state: in a salt it's usually smaller, and in an alloy it also counts how the atoms share the space.", "Our own script averages the atoms' charges, and gives any maximum of the density on a bond between two like atoms of a non-metal or metalloid to those atoms.", "Electrons between the atoms, as in an electride, count as an atom's unless the density has a maximum there."], "values": {"mean_charges_e": {"Ru": 0.7, "Nb": 1.58, "S": -0.88}, "charges_of_unlike_sites_e": {"Nb1": 1.63, "Nb2": 1.57}, "mean_basin_volumes_Å3": {"Ru": 14.0, "Nb": 13.0, "S": 20.6}}, "structure": {"cell": {"a": 6.676, "c": 11.955}, "sites": [["Ru", "2a", 0, 0, 0], ["Nb", "2b", 0, 0, 0.25], ["Nb", "6h", 0.4933, 0.9866, 0.25], ["S", "4f", "1/3", "2/3", 0.1159], ["S", "12k", 0.1657, 0.3314, 0.6204]], "relaxed_in": "r²SCAN", "starting_structure": "a guess, made by putting other elements into another crystal's structure, and relaxing or resizing it with learned potentials"}, "ground_state": {"method": "r²SCAN", "program": "our DFT code", "energy_above_hull_meV_per_atom": 0, "magnetic_order": "none"}, "run_times": {"this_property": ["Our DFT code, r²SCAN single point with Bader charges (26 atoms, 320 k-points): 20 s on 16 vCPUs (AMD EPYC)."]}}